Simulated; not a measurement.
{"formula": "Y6Zn5Si", "space_group": "Cmmm", "property": "plasma frequency and Fermi velocity", "method": {"name": "r²SCAN", "program": "The DFT code and BoltzTraP2 26.3.1", "known_error": "In our tests on 28 metals, its plasma frequencies missed the measured ones by 13% in the median and were mostly too high, most of all in the magnets Fe and FeSn, at 1.7 and 2.6 times the measured."}, "notes": ["BoltzTraP2 interpolated the bands from 847 irreducible k-points. The sums over the Fermi surface are at 300 K, without spin–orbit coupling. The plasma frequency is Drude's, unscreened. All electrons are taken to have one mean free path λ, which isn't calculated. Correlations that make electrons heavier are left out."], "values": {"plasma_frequency_eV": 2.74, "rms_fermi_velocity_1e5_m_per_s": 2.76, "resistivity_times_mean_free_path_1e-16_ohm_m2": 20.3, "lowest_plasma_frequency_eV": 2.34, "highest_plasma_frequency_eV": 2.93, "resistivity_times_mean_free_path_along_best_axis_1e-16_ohm_m2": 17.5, "resistivity_times_mean_free_path_along_worst_axis_1e-16_ohm_m2": 27.2}, "structure": {"cell": {"a": 5.016, "b": 15.139, "c": 7.073}, "sites": [["Y", "4k", 0, 0, 0.2553], ["Y", "8n", 0, 0.3355, 0.2503], ["Zn", "2b", 0.5, 0, 0], ["Zn", "4i", 0, 0.1675, 0], ["Zn", "4j", 0, 0.1776, 0.5], ["Si", "2c", 0.5, 0, 0.5]], "relaxed_in": "r²SCAN", "starting_structure": "a guess, made by putting other elements into a known structure and scaling its cell"}, "ground_state": {"method": "r²SCAN", "program": "dft", "energy_above_hull_meV_per_atom": 42, "magnetic_order": "none"}, "notes_on_the_results": {"notes": ["The plasma frequency is 2.93 eV along a, 2.90 along c and 2.34 along b, with a root mean square of 2.74. On their own k-mesh, these sums have 0.84 states per eV and atom at the Fermi level.", "The resistivity times λ is 17.5 × 10⁻¹⁶ Ω m² along a, 18.6 along c and 27.2 along b, with a harmonic mean of 20.3."]}, "run_times": {"this_property": ["r²SCAN single point with band energies, 7 runs (12 atoms, 162 k-points): from 9 s (bands at 136 k-points) to 31 s (bands at 847 k-points) on 16 vCPUs (AMD EPYC), summing to 2.0 min.", "BoltzTraP2, band interpolation and Boltzmann transport, 4 runs (12 atoms, 8 bands): from 2 s (60 irreducible k-points) to 6 s (847 irreducible k-points) on 4 vCPUs (AMD EPYC), summing to 13 s.", "Together these used 32 vCPU-minutes."]}}